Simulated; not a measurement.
{"material": "R-3m RbLuO₂(0001) on P6₃/mmc BN(0001)", "family": "junctions of semiconductors and insulators", "design": {"substrate": "BN", "film": "RbLuO2", "fit": 1}, "method": "One abrupt interface between two stoichiometric slabs in vacuum, at 0 K, with the film strained to the substrate. Each crystal was relaxed beforehand in r²SCAN+rVV10 in VASP. The learned potential PET-MAD ranked its faces and endings, and with D3 chose the arrangement, and but for a ferromagnet set the film's thinning and inner displacements and each slab's far face, which DFT holds as they are. r²SCAN+rVV10 in our DFT code (PAW, 480 eV, dipole correction) relaxed up to 6 Å on each side of the interface, and the same atoms of each slab alone, for up to three pairs of endings. The values are those of the pair with the highest work of separation less what its two cuts cost in the potential. Band edges are those of the unstrained bulk crystals in HSE06, plus any spin–orbit shift from r²SCAN in VASP, lined up by the atoms' potentials in each slab's middle, and followed to the interface along any field there.", "check_against_measurements": {"summary": "The valence offsets were compared with published measurements on 103 pairs, whatever face was measured, and the conduction offsets on 40, many of them derived from measured gaps. They were 0.91 and 0.93 eV off (root mean square). Half of the valence offsets were within 0.38 eV, but 19 missed by over 1 eV, and the worst by 3.9 eV. Sorted afterwards, those with a face that is said to be made neutral by a partly filled plane, or with a warning of a field, did no better than predicting no change, and those with a gap of over 6 eV were about 1.2 eV off. The work and the dipole are unchecked. About a fifth of the library was added after this comparison: most of its magnets, ordered alloys and semimetals, every crystal of over 24 atoms, and those with Pr, Nd or a noble gas.", "properties": {"valence offset": {"bar": "missed, with a mean error in a change of 0.92 eV, against a bar of 0.35 and 1.76 for predicting no change", "least_change_taken_as_resolved": "0.95 eV"}, "conduction offset": {"bar": "missed, with a mean error in a change of 0.70 eV, against a bar of 0.35 and 1.42 for predicting no change", "least_change_taken_as_resolved": "0.95 eV"}}}, "known_limit": "Where our DFT code holds a lanthanide's 4f shell in the core, it uses pslibrary's PAW files with an added f projector. That projector was set by agreement with VASP, so a repeat in VASP isn't wholly independent.", "warnings": ["The 4f electrons of Lu are held in the core, as for a trivalent atom.", "Nothing tests whether the two crystals would react, or whether this interface could be grown. Other faces, endings or oxygen contents can give very different values."], "caution": "Some of these results are doubtful; see the notes after them.", "substrate": {"formula": "BN", "space_group": "P6_3/mmc", "lattice_lengths_A": [2.502, 2.502, 6.471], "face": "(0001)", "cells_in_the_ending": 1, "outer_planes_before_relaxing": "BN, BN at 3.2 Å", "hse06_gap_eV": 5.52, "spin_orbit_coupling_included": false, "bare_ionisation_energy_eV": 6.58, "bare_electron_affinity_eV": 1.07}, "film": {"formula": "RbLuO2", "space_group": "R-3m", "lattice_lengths_A": [3.366, 3.366, 19.334], "face": "(0001)", "cells_in_the_ending": 2, "outer_planes_before_relaxing": "Rb, O₂ at 2.1 Å", "hse06_gap_eV": 5.17, "spin_orbit_coupling_included": true, "bare_ionisation_energy_eV": 2.07, "bare_electron_affinity_eV": -3.1}, "fit": "4 cells of RbLuO₂(0001) on 7 of BN(0001), with [11-20] along [5-4-10], in 38.0 Å² and 132 atoms; the film is strained by −1.7% and −1.7% in the plane and +0.7% along its normal", "values": {"valence_offset_eV": 4.46, "conduction_offset_eV": 4.11, "work_of_separation_J_per_m2": 0.2, "shortest_distance_across_A": 3.54, "interface_dipole_eV": -0.06, "alignment": "staggered (type II), with the lower conduction edge in BN and the higher valence edge in RbLuO₂"}, "standard_errors": {}, "definitions": {"valence_offset_eV": "The film's valence edge less the substrate's.", "conduction_offset_eV": "The film's conduction edge less the substrate's.", "work_of_separation_J_per_m2": "The energy to part the interface into two relaxed slabs, with the film still strained.", "shortest_distance_across_A": "The shortest distance between an atom of the substrate and one of the film.", "interface_dipole_eV": "How far joining raises the film's levels against the substrate's, from where a common vacuum level puts them."}, "search": ["the learned potential PET-MAD, with D3's dispersion, relaxed 32 placings, and has a work of separation of 0.45 J/m² for this one", "BN ends, before relaxing and in one cell of its face, in BN, BN at 3.2 Å", "RbLuO₂(0001) is made neutral by a partly filled outer plane, and ends, before relaxing and in 2 cells of its face, in Rb, O₂ at 2.1 Å"], "other_endings": [], "bonding": "shortest distance across 3.54 Å (Rb–N, the film's atom first); contacts within 1.17 times their covalent radii and 0.7 Å of both atoms' shortest: none", "structure": {"cell_A": [[-1.251, 6.501, 0.0], [-5.005, -4.334, 0.0], [0.0, 0.0, 53.76]], "symbols": "B N B N B N B N B N B N B N B N B N B N B N B N B N B N B N B N B N B N B N B N B N B N B N B N B N B N B N B N B N B N B N B N B N B N B N B N B N B N B N B N B N B N Rb O O Lu Lu O O Rb Rb O O Lu Lu O O Rb Rb O O Lu Lu O O Rb Rb O O Lu Lu O O Rb Rb O O Lu Lu O O Rb Rb O O Lu Lu O O Rb", "substrate_atoms": 84, "positions_from_the_learned_potential_A": [[-3.74, -0.72, 7.32], [-2.49, -1.44, 7.32], [-2.51, -1.45, 10.65], [-3.76, -0.73, 10.65], [-3.75, -0.72, 14.01], [-2.5, -1.44, 14.01], [-2.5, -1.44, 17.25], [-3.75, -0.72, 17.25], [-3.77, -0.74, 20.6], [-2.52, -1.46, 20.61], [-2.55, -1.49, 23.88], [-3.8, -0.77, 23.9], [-4.99, 1.44, 7.32], [-3.74, 0.72, 7.32], [-3.76, 0.71, 10.65], [-5.01, 1.44, 10.65], [-5.0, 1.44, 14.01], [-3.75, 0.72, 14.01], [-3.75, 0.72, 17.25], [-5.0, 1.44, 17.25], [-5.02, 1.43, 20.6], [-3.77, 0.7, 20.61], [-3.81, 0.68, 23.88], [-5.05, 1.4, 23.9], [-2.49, 1.44, 7.32], [-1.23, 0.72, 7.32], [-1.26, 0.71, 10.65], [-2.51, 1.44, 10.65], [-2.5, 1.44, 14.01], [-1.25, 0.72, 14.01], [-1.25, 0.72, 17.25], [-2.5, 1.44, 17.25], [-2.52, 1.43, 20.6], [-1.27, 0.7, 20.61], [-1.3, 0.68, 23.89], [-2.55, 1.4, 23.9], [-3.74, 3.61, 7.32], [-2.49, 2.89, 7.32], [-2.51, 2.88, 10.65], [-3.76, 3.6, 10.65], [-3.75, 3.61, 14.01], [-2.5, 2.89, 14.01], [-2.5, 2.89, 17.25], [-3.75, 3.61, 17.25], [-3.77, 3.59, 20.6], [-2.52, 2.87, 20.61], [-2.55, 2.85, 23.89], [-3.8, 3.57, 23.91], [-4.99, -2.89, 7.32], [-4.99, 2.89, 7.32], [-5.01, 2.88, 10.65], [-5.01, -2.9, 10.65], [-5.0, -2.89, 14.01], [-5.0, 2.89, 14.01], [-5.0, 2.89, 17.25], [-5.0, -2.89, 17.25], [-5.02, -2.91, 20.6], [-5.02, 2.87, 20.61], [-5.06, 2.85, 23.9], [-5.06, -2.93, 23.91], [-1.23, 3.61, 7.32], [-4.99, -1.44, 7.32], [-5.01, -1.45, 10.65], [-1.26, 3.6, 10.65], [-1.25, 3.61, 14.01], [-5.0, -1.44, 14.01], [-5.0, -1.44, 17.25], [-1.25, 3.61, 17.25], [-1.27, 3.59, 20.6], [-5.02, -1.46, 20.61], [-5.06, -1.49, 23.9], [-1.3, 3.57, 23.9], [-1.23, -0.72, 7.32], [-1.23, 5.06, 7.32], [-1.26, 5.05, 10.65], [-1.26, -0.73, 10.65], [-1.25, -0.72, 14.01], [-1.25, 5.06, 14.01], [-1.25, 5.06, 17.25], [-1.25, -0.72, 17.25], [-1.27, -0.74, 20.6], [-1.27, 5.04, 20.61], [-1.3, 5.01, 23.9], [-1.3, -0.76, 23.91], [-3.21, 3.21, 46.44], [-1.45, 3.54, 44.47], [-3.24, -1.86, 44.55], [-5.18, 2.82, 43.45], [-2.65, 5.0, 43.35], [-3.31, 3.19, 42.21], [-5.77, 1.03, 42.24], [-3.29, -1.86, 40.15], [-1.41, 3.55, 40.15], [-2.66, 5.0, 38.03], [-5.16, 2.83, 38.03], [-5.79, 1.02, 36.9], [-3.29, 3.19, 36.9], [-3.29, -1.86, 35.77], [-1.41, 3.55, 35.77], [-5.16, 2.83, 33.66], [-2.66, 5.0, 33.66], [-3.26, 3.2, 31.63], [-5.81, 1.02, 31.6], [-1.39, 3.56, 30.36], [-3.3, -1.86, 30.47], [-5.13, 2.84, 29.38], [-2.71, 4.99, 29.3], [-3.47, 3.16, 27.36], [-2.58, -0.04, 46.44], [-0.83, 0.29, 44.47], [-3.86, 1.39, 44.55], [-4.55, -0.43, 43.45], [-2.03, 1.75, 43.35], [-2.68, -0.07, 42.21], [-5.14, -2.22, 42.24], [-3.91, 1.39, 40.15], [-0.78, 0.3, 40.15], [-2.04, 1.75, 38.03], [-4.54, -0.42, 38.03], [-5.16, -2.23, 36.9], [-2.66, -0.06, 36.9], [-3.91, 1.39, 35.77], [-0.78, 0.3, 35.77], [-4.54, -0.42, 33.66], [-2.04, 1.75, 33.66], [-2.64, -0.05, 31.64], [-5.19, -2.22, 31.6], [-0.77, 0.31, 30.39], [-3.92, 1.38, 30.47], [-4.48, -0.41, 29.36], [-2.08, 1.74, 29.3], [-2.61, -0.04, 27.35]], "relaxed_positions_A": [[-3.74, -0.72, 7.32], [-2.49, -1.44, 7.32], [-2.51, -1.45, 10.65], [-3.76, -0.73, 10.65], [-3.75, -0.72, 14.01], [-2.5, -1.44, 14.01], [-2.5, -1.44, 17.25], [-3.75, -0.72, 17.25], [-3.76, -0.75, 20.58], [-2.51, -1.47, 20.58], [-2.56, -1.47, 23.91], [-3.81, -0.75, 23.92], [-4.99, 1.44, 7.32], [-3.74, 0.72, 7.32], [-3.76, 0.71, 10.65], [-5.01, 1.44, 10.65], [-5.0, 1.44, 14.01], [-3.75, 0.72, 14.01], [-3.75, 0.72, 17.25], [-5.0, 1.44, 17.25], [-5.01, 1.42, 20.58], [-3.76, 0.7, 20.58], [-3.82, 0.69, 23.91], [-5.07, 1.41, 23.91], [-2.49, 1.44, 7.32], [-1.23, 0.72, 7.32], [-1.26, 0.71, 10.65], [-2.51, 1.44, 10.65], [-2.5, 1.44, 14.01], [-1.25, 0.72, 14.01], [-1.25, 0.72, 17.25], [-2.5, 1.44, 17.25], [-2.51, 1.42, 20.58], [-1.26, 0.7, 20.58], [-1.31, 0.69, 23.92], [-2.56, 1.41, 23.92], [-3.74, 3.61, 7.32], [-2.49, 2.89, 7.32], [-2.51, 2.88, 10.65], [-3.76, 3.6, 10.65], [-3.75, 3.61, 14.01], [-2.5, 2.89, 14.01], [-2.5, 2.89, 17.25], [-3.75, 3.61, 17.25], [-3.76, 3.59, 20.58], [-2.51, 2.86, 20.58], [-2.56, 2.86, 23.91], [-3.81, 3.58, 23.91], [-4.99, -2.89, 7.32], [-4.99, 2.89, 7.32], [-5.01, 2.88, 10.65], [-5.01, -2.9, 10.65], [-5.0, -2.89, 14.01], [-5.0, 2.89, 14.01], [-5.0, 2.89, 17.25], [-5.0, -2.89, 17.25], [-5.01, -2.91, 20.58], [-5.01, 2.86, 20.58], [-5.07, 2.86, 23.91], [-5.06, -2.92, 23.91], [-1.23, 3.61, 7.32], [-4.99, -1.44, 7.32], [-5.01, -1.45, 10.65], [-1.26, 3.6, 10.65], [-1.25, 3.61, 14.01], [-5.0, -1.44, 14.01], [-5.0, -1.44, 17.25], [-1.25, 3.61, 17.25], [-1.26, 3.59, 20.58], [-5.01, -1.47, 20.58], [-5.07, -1.48, 23.92], [-1.31, 3.58, 23.92], [-1.23, -0.72, 7.32], [-1.23, 5.06, 7.32], [-1.26, 5.05, 10.65], [-1.26, -0.73, 10.65], [-1.25, -0.72, 14.01], [-1.25, 5.06, 14.01], [-1.25, 5.06, 17.25], [-1.25, -0.72, 17.25], [-1.26, -0.75, 20.58], [-1.26, 5.03, 20.58], [-1.31, 5.03, 23.92], [-1.31, -0.75, 23.92], [-3.19, 3.21, 46.39], [-1.44, 3.54, 44.42], [-3.23, -1.85, 44.5], [-5.17, 2.83, 43.4], [-2.64, 5.0, 43.3], [-3.3, 3.19, 42.16], [-5.76, 1.03, 42.19], [-3.28, -1.86, 40.1], [-1.4, 3.55, 40.1], [-2.65, 5.0, 37.98], [-5.15, 2.83, 37.98], [-5.78, 1.03, 36.85], [-3.28, 3.19, 36.85], [-3.28, -1.86, 35.72], [-1.4, 3.56, 35.72], [-5.15, 2.83, 33.61], [-2.65, 5.0, 33.61], [-3.25, 3.2, 31.51], [-5.81, 1.02, 31.47], [-1.38, 3.56, 30.3], [-3.29, -1.86, 30.43], [-5.11, 2.84, 29.3], [-2.71, 4.99, 29.21], [-3.4, 3.17, 27.4], [-2.57, -0.04, 46.39], [-0.82, 0.29, 44.42], [-3.85, 1.4, 44.5], [-4.54, -0.42, 43.4], [-2.02, 1.75, 43.3], [-2.67, -0.06, 42.16], [-5.13, -2.22, 42.19], [-3.9, 1.39, 40.1], [-0.77, 0.3, 40.1], [-2.02, 1.75, 37.98], [-4.53, -0.42, 37.98], [-5.15, -2.22, 36.85], [-2.65, -0.06, 36.85], [-3.9, 1.39, 35.72], [-0.77, 0.3, 35.72], [-4.53, -0.42, 33.61], [-2.02, 1.75, 33.61], [-2.62, -0.05, 31.52], [-5.18, -2.23, 31.47], [-0.76, 0.31, 30.31], [-3.91, 1.38, 30.43], [-4.48, -0.41, 29.29], [-2.08, 1.74, 29.21], [-2.74, -0.08, 27.4]], "largest_force_eV_per_A": 0.022}, "notes_on_the_results": {"warnings": ["The slab of RbLuO₂ carries a field, by which its levels are put 0.16 eV lower at the interface than in its middle. The values are less sure for that.", "Alone, the slab of RbLuO₂ has states deep in its gap, as a face that isn't fully reconstructed does. Its bare levels, the dipole and the work may therefore be far from a real surface's."]}, "run_times": ["structure search with the learned potential PET-MAD and D3 (132 atoms): 393 s on 16 vCPUs (AMD EPYC).", "r²SCAN+rVV10 potentials and edges of a bulk crystal in our DFT code (4 atoms): 3 s on 16 vCPUs (AMD EPYC).", "HSE06 band edges of a bulk crystal in our DFT code (4 atoms): 4 s on 16 vCPUs (AMD EPYC).", "r²SCAN+rVV10 potentials and edges of a bulk crystal in our DFT code (4 atoms): 2 s on 16 vCPUs (AMD EPYC).", "HSE06 band edges of a bulk crystal in our DFT code (4 atoms): 14 s on 16 vCPUs (AMD EPYC).", "r²SCAN+rVV10 relaxation of a slab in our DFT code, 2 runs (48 to 132 atoms): 232 to 1,291 s each on 16 vCPUs (AMD EPYC).", "r²SCAN+rVV10 single point of a slab in our DFT code, 2 runs (48 to 132 atoms): 209 to 462 s each on 16 vCPUs (AMD EPYC, Intel Xeon).", "r²SCAN+rVV10 relaxation of a slab in our DFT code (84 atoms): 26 s on 16 vCPUs (AMD EPYC).", "r²SCAN+rVV10 single point of a slab in our DFT code (84 atoms): 18 s on 16 vCPUs (AMD EPYC)."]}